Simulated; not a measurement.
{"reaction": "MoOF4 + B(OH)(OSiH3)2 → MoO(OB(OSiH3)2)F3 + HF", "site": "B(OH)(OSiH3)2 stands for boron's hydroxyl. The surface is silica.", "what": "Exchange. It breaks Mo–F and H–O, and makes Mo–O and H–F.", "about": "In area-selective deposition, unwanted growth often starts at a few sites or flaws of the surface that should stay bare. This is one first reaction at such a site, of a precursor, a fragment of one, an inhibitor, a co-reactant or a by-product. The second reactant is a small molecule that stands for one site of a surface, and its other groups only cap the bonds that would go on into the solid. It's free in the gas, so it lacks the solid's stiffness, crowding and neighbouring sites, and a cap that bends round and binds can set a value or a trend. Each molecule is taken as a monomer, though some dimerise, as many of Al's do. The entropies and rates are those of two free molecules, so they don't give a chance of sticking to a surface. The reaction was listed by rule, so the same pair may react faster in another way, and its molecules may never have been made. A complex may be held by a cap, and needn't be the lowest. Formulas show which atoms were joined at the start, and no multiple bonds.", "method": {"program": "PySCF 2.15.1, in Gaussian basis sets with density fitting. Elements beyond Kr have scalar-relativistic core potentials, and lighter ones no relativity.", "search": "The learned potential OrbMol-v2 searched each molecule's shapes, conformers and spins. It sought the path from random guesses with the bonds half made, and by drawing the free molecules together, and followed each saddle down on both sides. Isomers of one complex are taken to interconvert freely.", "structures": "The lowest few forms of each molecule and the lowest path's saddles were relaxed in ωB97X-D3(BJ), in def2-TZVP with def2-SVP on C and H. So were that path's intermediates, and the reactants' complex and the deepest one where the potential binds them by over 34 kJ/mol, in one whole spin. That functional also gave the harmonic vibrations (by finite differences), the dipoles, the Mayer bond orders and the Hirshfeld charges, whose free atoms are spherical, spin-restricted Hartree–Fock ones.", "energies": "Single points on those structures in def2-TZVPD, with no counterpoise correction. ωB97M-V is the main method, and each molecule has the spin that is lowest in it. Open shells are unrestricted, and so is a singlet saddle, pair's complex or molecule with a partly filled d shell, where ωB97X-D3(BJ) finds that lower. Those states were tested for stability only in that functional, from which the others start. The d⁰ molecules of Cr, Ru and Os were tested too, unless a doubt says otherwise, but are taken as open shells only where all four functionals prefer that by 8 kJ/mol or more, since exact exchange favours it. Other singlet molecules are restricted and untested. r²SCAN has no exact exchange, and usually puts barriers too low. Spin–orbit coupling is left out, but for the levels of free O, OH and halogen atoms, which are from separate first-order PBE0 runs in our DFT code.", "thermal_terms": "Ideal gases at 1 bar, of rigid rotors with unscaled harmonic vibrations, each in one conformer. The entropy of modes under about 100 cm⁻¹ is damped by Grimme's formula. All the methods share these terms.", "rates": "Transition-state theory from the free reactants over each saddle, with Eckart's tunnelling. That is in series with their meeting, as hard spheres 5 Å across, and with the products' parting, by detailed balance with such a meeting (or for a single product, with its falling apart at kT/h). They're forward rates, in the limit of high pressure, with any complex in a steady state. An error of 10 kJ/mol changes one eightfold at 300 °C. The shared entropies' error can be tenfold too, and isn't in the spread."}, "known_errors": ["Against measurements on small molecules, ωB97M-V missed three of our five marks. Its reaction enthalpies are off by 7 kJ/mol on average (8%) in 27 cases with no transition metal, which passed, and by 20 (24%) in 14 with one, which missed. Its 16 rates of abstraction are off threefold on average, which passed. Its 12 other rates are off twentyfold, and their changes between like cases by 106%, which missed. The worst are its only two of transition metals: Ti(NMe2)4 with NH3 is ten million times too slow, for no known reason, and Fe(CO)4 with H2, which changes spin, 20,000 times too fast. Its 20 activation energies are off by 7 kJ/mol (42%), which missed. In that order CCSD(T), which lacks that Ti case, is off by 6%, 16%, elevenfold, eightfold and 21%. Four more cases have no calculated rate. Nearly all the rates are of silanes and germanes, and none is of Mo, W, Ru, Rh or Ir, nor of an exchange between centres, a silylation, an addition to an oxo or a transfer of O.", "In 47 random cases with a rate, most of them small, a separate search from other random starts gave one over ten times higher in 1 (2%), by 300,000 times, and over ten times lower in 2.", "DFT refines only the potential's lowest saddle for a stage, unless that fails. ", "No site's model was checked against a measurement on a surface. So a small difference between two sites may be chance."], "molecules": {"MoOF4": {"spin": "singlet", "reacting_bonds": ["Mo–F 1.84 Å, order 0.90"], "charges_e": ["Mo +1.13"], "dipole_D": 0.24, "symmetry_number": 4}, "B(OH)(OSiH3)2": {"spin": "singlet", "reacting_bonds": ["H–O 0.96 Å, order 0.91"], "dipole_D": 0.68, "symmetry_number": 1}, "MoO(OB(OSiH3)2)F3": {"spin": "singlet", "reacting_bonds": ["Mo–O 1.89 Å, order 0.90"], "charges_e": ["Mo +1.08"], "dipole_D": 3.54, "symmetry_number": 1}, "HF": {"spin": "singlet", "reacting_bonds": ["H–F 0.93 Å, order 0.97"], "dipole_D": 1.9, "symmetry_number": 1}}, "reaction_enthalpy_at_298_K_kJ_mol": {"ωB97M-V": 8.0, "PW6B95-D3(BJ)": 3.9, "PBE0-D3(BJ)": 7.3, "r²SCAN-D4": 12.8, "range": "8.9 kJ/mol, of values near zero", "signs": "agree"}, "of_which_zero_point_kJ_mol": -8.2, "reaction_entropy_at_298_K_J_mol_K": -31.8, "ωB97M-V_reaction_free_energy_at_1_bar_kJ_mol": {"100 °C": 20.7, "200 °C": 25.1, "300 °C": 29.4, "400 °C": 33.8}, "paths": [{"whole_spin": "singlet", "tries": 224, "path": "The lowest found. A lower one may exist.", "stages": [{"saddle_between": "the reactants' complex and the products' complex, by descents on the potential, whose saddle is like this one", "imaginary_mode_cm-1": "698i", "enthalpy_over_the_free_reactants_at_298_K_kJ_mol": {"ωB97M-V": 27.1, "PW6B95-D3(BJ)": 29.8, "PBE0-D3(BJ)": 26.6, "r²SCAN-D4": 21.9, "range": "7.9 kJ/mol, 30% of their mean size", "signs": "agree"}, "of_which_zero_point_kJ_mol": -7.6, "entropy_at_298_K_J_mol_K": -164.8, "parting": ["Mo–F 2.18 Å, order 0.43", "H–O 1.16 Å, order 0.50"], "forming": ["Mo–O 2.07 Å, order 0.55", "H–F 1.21 Å, order 0.42"], "charge_on_the_first_reactants_atoms_e": -0.05, "structure_Å": "Mo 0.00 0.00 0.00; F -1.37 -1.69 -0.01; F -0.32 -0.12 -1.80; F -0.08 -0.32 1.81; F 1.52 -1.00 -0.15; O 0.51 1.55 0.05; O -2.02 0.42 0.17; H -2.10 -0.74 0.11; B -2.77 1.35 0.88; O -2.14 2.48 1.29; Si -2.77 3.77 2.14; H -3.87 4.39 1.36; H -1.66 4.73 2.31; H -3.26 3.30 3.45; O -4.08 1.12 1.14; Si -5.16 -0.07 0.75; H -4.44 -1.35 0.51; H -6.10 -0.21 1.88; H -5.89 0.33 -0.48"}], "lowest_complexes_found": [{"what": "the reactants' complex", "enthalpy_over_the_free_reactants_at_298_K_kJ_mol": {"ωB97M-V": -59.4, "PW6B95-D3(BJ)": -57.8, "PBE0-D3(BJ)": -53.0, "r²SCAN-D4": -56.6, "range": "6.4 kJ/mol, 11% of their mean size", "signs": "agree"}, "entropy_at_298_K_J_mol_K": -164.0, "parting": ["Mo–F 1.85 Å, order 0.89", "H–O 0.97 Å, order 0.87"], "forming": ["Mo–O 2.40 Å, order 0.20", "H–F 2.48 Å, order 0.00"], "charge_on_the_first_reactants_atoms_e": -0.1}]}], "rates": {"°C": [100, 200, 300, 400], "log10_rate_constant_cm3_per_molecule_and_s": {"ωB97M-V": [-18.8, -18.0, -17.5, -17.1], "PW6B95-D3(BJ)": [-19.2, -18.3, -17.7, -17.3], "PBE0-D3(BJ)": [-18.8, -18.0, -17.5, -17.1], "r²SCAN-D4": [-18.1, -17.5, -17.0, -16.7], "range": [1.1, 0.8, 0.7, 0.6]}, "ωB97M-V_log10_chance_per_collision": [-9.2, -8.5, -8.0, -7.6], "ωB97M-V_limited_at_300_°C_by": "a saddle", "ωB97M-V_tunnelling_factor_at_the_highest_saddle": [1.4, 1.2, 1.2, 1.1]}, "doubts": ["Some of these results are doubtful; see the notes after them."], "notes_on_the_results": {"doubts": ["In the product the new group has bent back and binds the metal again (Mo–O 2.55 Å, order 0.12), which lowers its enthalpy and entropy. A surface may not allow that, unless it's by a neighbouring group of the site itself."]}, "run_times": ["search over shapes, conformers and spins, with the learned potential OrbMol-v2, 4 runs (2 to 17 atoms): 12 to 70 s each on 4 vCPUs (AMD EPYC, Intel Xeon).", "ωB97X-D3(BJ) relaxations and vibrations, and single points in four functionals, in PySCF, 2 runs (6 to 13 atoms): 175 to 347 s each on 8 vCPUs (AMD EPYC).", "ωB97X-D3(BJ) relaxations and vibrations, and single points in four functionals, in PySCF (17 atoms): 2,165 s on 16 vCPUs (AMD EPYC).", "ωB97X-D3(BJ) relaxations and vibrations, and single points in four functionals, in PySCF (2 atoms): 10 s on 4 vCPUs (AMD EPYC).", "search for a reaction's path, with the learned potential OrbMol-v2, 2 runs (19 atoms): 633 to 746 s each on 16 vCPUs (AMD EPYC).", "ωB97X-D3(BJ) saddle search and vibrations, and single points in four functionals, in PySCF (19 atoms): 1,399 s on 32 vCPUs (AMD EPYC).", "ωB97X-D3(BJ) relaxation of a complex, its vibrations, and single points in four functionals, in PySCF (19 atoms): 1,745 s on 32 vCPUs (AMD EPYC)."]}